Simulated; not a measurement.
{"formula": "Sc3Bi2", "space_group": "P4/m", "property": "magnetic ground state among collinear orders", "method": {"name": "r²SCAN+rVV10", "program": "dft", "known_error": "On metals with no moment on V to Ni or in an f shell in our tests, it told rightly whether a magnet has a net moment or is an antiferromagnet in 4 of 7, gave moments to 7 of 18 that have no magnetic order, and made weak magnets' moments several times too large. Its competing phases and elements may have used any of our builds. Put on one zero, their energies agreed within 0.13 meV per atom in nine of ten, but about one magnetic run in fifty ended in another state."}, "notes": ["The moments are spins alone, and a site's is that within a sphere whose radius is about 0.4 of its atom's shortest bond.", "A label such as Sc1 counts that element's sites, in the structure's order.", "The values with spin–orbit coupling rest on a further run, with no atom moved and the spins started along c. All the others leave it out.", "The polarisation is averaged over about 0.1 eV.", "r²SCAN+rVV10 can give a metal moments that are too large, or that the real one lacks, and can choose the wrong order."], "caution": "Some of these results are doubtful; see the notes after them.", "values": {"magnetic_order": "ferromagnetic", "kind_of_order_is_decided_in_this_method": false, "net_moment_μB_per_formula_unit": 1.58, "magnetisation_T": 0.14, "site_moments_μB": {"Sc1": 0.29, "Sc2": 0.77, "Sc3": 0.3, "Sc4": 0.4, "Sc5": 0.23, "Bi2": -0.04}, "spin_polarisation_at_fermi_level_percent": 38, "with_spin_orbit": {"sizes_of_spin_moments_μB": {"Sc": {"from": 0.25, "to": 0.78}}, "net_spin_moment_μB_per_formula_unit": 1.61}, "without_it_on_the_same_k_points": {"sizes_of_spin_moments_μB": {"Sc": {"from": 0.24, "to": 0.76}}, "net_spin_moment_μB_per_formula_unit": 1.56}, "list_of_orders": [{"order": "parallel spins", "energy_meV_per_magnetic_atom": 0}, {"order": "spins opposed in half of the Sc2–Sc4 pairs at 3.24 Å and none of the Sc1–Sc1 pairs at 4.17 Å (0.2 to 0.8 μB on Sc)", "energy_meV_per_magnetic_atom": 5.4}, {"order": "another order (0.3 to 0.7 μB on only 3/4 of the Sc)", "energy_meV_per_magnetic_atom": 16.6}]}, "structure": {"cell": {"a": 11.109, "c": 4.175}, "sites": [["Sc", "1a", 0, 0, 0], ["Sc", "1d", 0.5, 0.5, 0.5], ["Sc", "2e", 0, 0.5, 0], ["Sc", "4j", 0.32, 0.3677, 0], ["Sc", "4k", 0.1035, 0.7898, 0.5], ["Bi", "4j", 0.0847, 0.2511, 0], ["Bi", "4k", 0.2137, 0.5456, 0.5]], "relaxed_in": "r²SCAN+rVV10", "starting_structure": "a guess, made by putting other elements into another crystal's structure, and relaxing or resizing it with learned potentials"}, "ground_state": {"method": "r²SCAN+rVV10", "program": "dft", "energy_above_hull_meV_per_atom": 43}, "notes_on_the_results": {"notes": ["By their coarse meshes of k-points, the list's energies can be several meV off.", "The magnetic order is undecided, since the lowest states are too close to rank with confidence. One of them has a net moment of 1.0 μB per formula unit, and the values are for another.", "This is the lowest state found from 46 collinear starts. The list's distances and energies, per magnetic atom, are from rougher runs with fewer k-points, on the structure relaxed from parallel spins. With the two compared states relaxed and with the full k-points, the best other state lies 2.9 meV per magnetic atom higher. The list leaves out further states, from +18.0 up. The atoms that count as magnetic here are 5/12 of the Sc."]}}